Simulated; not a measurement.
{"formula": "Nb3VTe6", "space_group": "P6_322", "property": "magnetic ground state among collinear orders", "method": {"name": "r²SCAN+rVV10", "program": "dft", "known_error": "On metals of V to Ni other than oxides and halides in our tests, it told rightly whether a magnet has a net moment or is an antiferromagnet in 82 of 96, made strong magnets' net moments 14% too large on average, and gave moments to 13 of 22 that have no magnetic order. Its competing phases and elements may have used any of our builds. Put on one zero, their energies agreed within 0.13 meV per atom in nine of ten, but about one magnetic run in fifty ended in another state."}, "notes": ["The moments are spins alone, and a site's is that within a sphere whose radius is about 0.4 of its atom's shortest bond.", "A label such as Nb2 counts that element's sites, in the structure's order.", "The values with spin–orbit coupling rest on a further run, with no atom moved and the spins started along c. All the others leave it out.", "The polarisation is averaged over about 0.1 eV.", "Moments that are too large can reverse the polarisation's sign, as they do in iron.", "In our tests, without rVV10, r²SCAN made most magnetic metals' net moments too large, a few by over half. A weak moment can be several times too large, and even a large one may not be real."], "caution": "Some of these results are doubtful; see the notes after them.", "values": {"magnetic_order": "ferromagnetic", "kind_of_order_is_decided_in_this_method": true, "net_moment_μB_per_formula_unit": 2.07, "magnetisation_T": 0.098, "site_moments_μB": {"Nb2": -0.09, "V": 2.12}, "spin_polarisation_at_fermi_level_percent": 63, "with_spin_orbit": {"sizes_of_spin_moments_μB": {"V": 2.13}, "net_spin_moment_μB_per_formula_unit": 2.07}, "without_it_on_the_same_k_points": {"sizes_of_spin_moments_μB": {"V": 2.12}, "net_spin_moment_μB_per_formula_unit": 2.05}, "list_of_orders": [{"order": "parallel spins", "energy_meV_per_magnetic_atom": 0}, {"order": "spins opposed in none of the V–V pairs at 6.49 Å and half at 7.74 Å", "energy_meV_per_magnetic_atom": 4.7}, {"order": "spins opposed in 2/3 of the V–V pairs at 6.49 Å and 1/3 at 7.74 Å", "energy_meV_per_magnetic_atom": 7.9}, {"order": "spins opposed in 2/3 of the V–V pairs at 6.49 Å and half at 7.74 Å", "energy_meV_per_magnetic_atom": 9.1}]}, "structure": {"cell": {"a": 6.49, "c": 13.537}, "sites": [["Nb", "2a", 0, 0, 0], ["Nb", "4f", "1/3", "2/3", 0.0021], ["V", "2c", "1/3", "2/3", 0.25], ["Te", "12i", 0.007, 0.3341, 0.8688]], "relaxed_in": "r²SCAN+rVV10", "starting_structure": "a guess, made by putting other elements into another crystal's structure, and relaxing or resizing it with learned potentials"}, "ground_state": {"method": "r²SCAN+rVV10", "program": "dft", "energy_above_hull_meV_per_atom": 0}, "notes_on_the_results": {"notes": ["By their coarse meshes of k-points, the list's energies can be several meV off.", "This is the lowest state found from seven collinear starts. The list's distances and energies, per V, are from rougher runs with fewer k-points, on the structure relaxed from parallel spins. With the full k-points, and relaxed only where that promised a gain, the best other state lies 6.0 meV per V higher. The list leaves out further states, from +11.4 up."]}}